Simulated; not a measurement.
{"formula": "RaBAsO5", "space_group": "P3_121", "property": "Bader charges", "method": {"name": "r²SCAN, with Bader's analysis of the density", "program": "our DFT code", "known_error": "In our tests on over 100 crystals, our DFT code's and VASP's mean charges of an element differed by 0.01 e in the median, and by about 0.3 e at most, in perchlorates, where our DFT code's match a calculation with all the electrons."}, "notes": ["Sites are numbered by element in the order of the structure's list, and are given only where an element's atoms differ by 0.05 e or more.", "A Bader charge is not an oxidation state: in a salt it's usually smaller, and in an alloy it also counts how the atoms share the space.", "Our own script averages the atoms' charges, and gives any maximum of the density on a bond between two like atoms of a non-metal or metalloid to those atoms.", "The values leave out spin–orbit coupling.", "The remaining notes are on the crystal's structure and ground state.", "Nearly all the compounds of Ra from which the hull is built are copies of like elements' compounds, so a missing competing phase is likelier than usual.", "The gap in r²SCAN is typically 20 to 30% too narrow, by our tests."], "structure": {"cell": {"a": 7.452, "c": 7.215}, "sites": [["Ra", "3a", 0.392, 0, "1/3"], ["B", "3a", 0.9065, 0, "1/3"], ["As", "3b", 0.3877, 0, "5/6"], ["O", "3b", 0.9724, 0, "5/6"], ["O", "6c", 0.1389, 0.3151, 0.0226], ["O", "6c", 0.1546, 0.5772, 0.3074]], "relaxed_in": "r²SCAN", "starting_structure": "a guess, made by putting other elements into another crystal's structure, with its cell estimated from like compounds, by learned potentials and a fit to DFT's volumes"}, "values": {"mean_charges_e": {"Ra": 1.73, "B": 2.44, "As": 2.82, "O": -1.4}, "charges_of_unlike_sites_e": {"O1": -1.65, "O2": -1.4, "O3": -1.27}, "mean_basin_volumes_Å3": {"Ra": 27.4, "B": 1.2, "As": 8.0, "O": 15.8}}, "ground_state": {"method": "r²SCAN", "program": "our DFT code", "energy_above_hull_meV_per_atom": 0, "magnetic_order": "none"}, "run_times": {"this_property": ["Our DFT code, r²SCAN single point with Bader charges (24 atoms, 5×5×5 k-mesh): 86 s on 4 vCPUs (Intel Xeon)."]}}